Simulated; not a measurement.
{"series": "Pairs of Y on a site of Zr with a defect on a site of Hf in polar Hf0.5Zr0.5O2 with its cations ordered, at the charge -2", "what_changes": "the partner", "about": "These values are gathered from the members' own records, and the series may have further members that aren't given here. A pair of members is compared in the methods that have both. The methods disagree on it if two put it in opposite orders, each by more than any stated margin, and it's otherwise too close to tell if one is within that margin. Signs are counted likewise. A percentage is null where the mean size is within the margin. Agreement between methods doesn't show that they're right.", "quantities": [{"quantity": "the relaxation volume with the Fermi level tied to the valence band's edge, in Å³", "methods_and_checks": ["Plane-wave PAW DFT, from supercells' stresses, with each method on its own lattice. Against measurements, and as a share of their mean size, HSE06 missed the volumes of 12 dopants in Si, Ge, GaAs and diamond by 20% on average, the pressure shifts of 16 levels in Si, Ge, GaAs and InP by 19%, and the traceless dipoles of 6 defects in Si and diamond by 26%, with every clear sign right. Most of those levels' shifts are largely the band's own. No other host was checked, and so no oxide or nitride."], "members": [{"member": "Ga on a site of Hf", "note": "In the search this pair lay above its separated parts at every Fermi level, so it isn't bound, and would last only while they can't move.", "HSE06": 6.8, "DD-r²SCAN": 6.5, "r²SCAN": 6.8}, {"member": "La on a site of Hf", "note": "In the search this pair lay above its separated parts at every Fermi level, so it isn't bound, and would last only while they can't move.", "HSE06": 21.9, "DD-r²SCAN": 22.2, "r²SCAN": 22.2}, {"member": "Sc on a site of Hf", "note": "In the search this pair lay above its separated parts at every Fermi level, so it isn't bound, and would last only while they can't move.", "HSE06": 7.9, "DD-r²SCAN": 8.1, "r²SCAN": 7.9}, {"member": "Y on a site of Hf", "note": "In the search this pair lay above its separated parts at every Fermi level, so it isn't bound, and would last only while they can't move.", "HSE06": 14.5, "DD-r²SCAN": 14.7, "r²SCAN": 14.7}], "agreement": {"margin": 0.7, "all methods": {"on_each_member's_sign": {"agree": 4, "disagree": 0}, "on_each_pair's_order": {"agree": 6, "disagree": 0}}, "DD-r²SCAN against HSE06": {"on_each_member's_sign": {"agree": 4, "disagree": 0}, "on_each_pair's_order": {"agree": 6, "disagree": 0}, "mean_difference": 0.1, "mean_absolute_difference_as_percent_of_the_mean_size": 2.0, "mean_absolute_difference_in_changes_between_members_as_percent_of_their_mean_size": 3.5}, "r²SCAN against HSE06": {"on_each_member's_sign": {"agree": 4, "disagree": 0}, "on_each_pair's_order": {"agree": 6, "disagree": 0}, "mean_difference": 0.125, "mean_absolute_difference_as_percent_of_the_mean_size": 1.0, "mean_absolute_difference_in_changes_between_members_as_percent_of_their_mean_size": 2.1}}}]}